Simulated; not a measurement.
{"series": "Adsorption of B2H6 on monoclinic HfO₂(001)", "what_changes": "how the surface is ended", "about": "These values are gathered from the members' own records, and the series may have further members that aren't given here. A pair of members is compared in the methods that have both. The methods disagree on it if two put it in opposite orders, each by more than any stated margin, and it's otherwise too close to tell if one is within that margin. Signs are counted likewise. A percentage is null where the mean size is within the margin. Agreement between methods doesn't show that they're right.", "quantities": [{"quantity": "adsorption energy, in eV", "methods_and_checks": ["Plane-wave PAW DFT, with one adsorbate in a periodic slab's cell. A learned potential proposed the poses, r²SCAN+rVV10 relaxed the best, and the other functionals took its lowest structure, which they relaxed again on metals and left as it was elsewhere, so another form may be lower in them. Each value is for the lowest structure found in which the adsorbate stays whole, counted from the clean slab and the free adsorbate, and is negative for binding. A member that reacted in every start, or in effect in its lowest structure, is missing. Reactions weren't searched for and no barrier was calculated, so a member with no remark on a lower product may be only metastable too. Members can also differ in their cell, as each one's coverage shows, and unlike surfaces in their slab's thickness and in how fully they're ended."], "members": [{"member": "bare monoclinic HfO₂(001)", "note": "0.9 per nm²; H bonded to the surface's Hf at 2.20 Å, with 1 Hf–O bond of the slab opened; counted from a metastable form of the clean slab; the search also met a lower product of a reaction, at -2.52 eV in r²SCAN+rVV10; its class is unchecked against measurements", "r²SCAN+rVV10": -0.91, "rev-vdW-DF2": -0.67, "RPBE-D3": -0.55, "HSE06-D3": -0.97, "ωB97M-V": -0.8}, {"member": "fluorinated monoclinic HfO₂(001), with 7.6 bridging F per nm²", "note": "0.9 per nm²; H bonded to the surface's Hf at 2.25 Å; counted from a metastable form of the clean slab; the search also met a lower product of a reaction, at -0.89 eV in r²SCAN+rVV10; its class is unchecked against measurements", "r²SCAN+rVV10": -0.55, "rev-vdW-DF2": -0.45, "RPBE-D3": -0.43, "HSE06-D3": -0.57, "ωB97M-V": -0.55}, {"member": "aminated monoclinic HfO₂(001), with 3.8 bridging NH₂ and 3.8 bridging OH per nm²", "note": "0.9 per nm²; H partly bonded to the surface's Hf at 2.66 Å; counted from a metastable form of the clean slab; its class is unchecked against measurements", "r²SCAN+rVV10": -0.41, "rev-vdW-DF2": -0.35, "RPBE-D3": -0.39, "HSE06-D3": -0.46, "ωB97M-V": -0.45}, {"member": "hydroxylated monoclinic HfO₂(001), with 7.6 bridging OH per nm²", "note": "0.9 per nm²; H partly bonded to the surface's Hf at 2.54 Å; the search also met a lower product of a reaction, at -1.09 eV in r²SCAN+rVV10; its class is unchecked against measurements", "r²SCAN+rVV10": -0.43, "rev-vdW-DF2": -0.35, "RPBE-D3": -0.37, "HSE06-D3": -0.45, "ωB97M-V": -0.45}], "agreement": {"margin": 0.05, "all methods": {"on_each_member's_sign": {"agree": 4, "disagree": 0}, "on_each_pair's_order": {"agree": 4, "disagree": 0, "too_close_to_tell": 2}}, "rev-vdW-DF2 against r²SCAN+rVV10": {"on_each_member's_sign": {"agree": 4, "disagree": 0}, "on_each_pair's_order": {"agree": 5, "disagree": 0, "too_close_to_tell": 1}, "mean_difference": 0.12, "mean_absolute_difference_as_percent_of_the_mean_size": 20.9, "mean_absolute_difference_in_changes_between_members_as_percent_of_their_mean_size": 34.6}, "RPBE-D3 against r²SCAN+rVV10": {"on_each_member's_sign": {"agree": 4, "disagree": 0}, "on_each_pair's_order": {"agree": 4, "disagree": 0, "too_close_to_tell": 2}, "mean_difference": 0.14, "mean_absolute_difference_as_percent_of_the_mean_size": 24.3, "mean_absolute_difference_in_changes_between_members_as_percent_of_their_mean_size": 66.7}, "HSE06-D3 against r²SCAN+rVV10": {"on_each_member's_sign": {"agree": 4, "disagree": 0}, "on_each_pair's_order": {"agree": 5, "disagree": 0, "too_close_to_tell": 1}, "mean_difference": -0.0375, "mean_absolute_difference_as_percent_of_the_mean_size": 6.5, "mean_absolute_difference_in_changes_between_members_as_percent_of_their_mean_size": 9.3}, "ωB97M-V against r²SCAN+rVV10": {"on_each_member's_sign": {"agree": 4, "disagree": 0}, "on_each_pair's_order": {"agree": 5, "disagree": 0, "too_close_to_tell": 1}, "mean_difference": 0.0125, "mean_absolute_difference_as_percent_of_the_mean_size": 7.4, "mean_absolute_difference_in_changes_between_members_as_percent_of_their_mean_size": 29.0}}}]}